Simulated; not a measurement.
{"film": "amorphous In–Ga oxide (In:Ga = 1:5)", "defect": "one added O", "series": "Added O atoms in amorphous In–Ga oxide (In:Ga = 1:5), from site to site", "method": "Plane-wave PAW DFT in our DFT code, at the one k-point (¼, ¼, ¼) and at the film's own fixed lattice. r²SCAN found the structures, with the middle of a smooth cutoff at 330 eV in the searches and then at 540 eV. HSE06, DD-PBE0 and HISS are single points at those structures, at 510 eV. DD-PBE0 has 1/ε∞ = 0.298 of exact exchange, by the film's calculated ε∞, and HISS is a double range-separated hybrid. An even number of electrons was relaxed without spin, and then tested for a lower magnetic state in r²SCAN, but in the hybrids only at a peroxide's saddles with a narrow gap. \"HSE06, relaxed\" is no single point, but has each structure converged again in HSE06. At each charge DFT relaxed starting structures about the site. Where a first round of those gave a form of the wanted sort, with an even number of electrons, a learned potential proposed more. The lowest form of that sort was taken, which needn't be the lowest in the cell. Where hops were searched, it then settled, step by step, into any lower minimum that it reaches with its charge kept, either over less than 0.2 eV or, if that minimum is no hop away, by a way no higher than its lowest hop. The film wasn't annealed about it. At −2 the added O is an oxide ion like the rest, and is taken to be the one that is left over when all O are matched to the perfect film's sites by the least movement. At 0 two O are bonded, as a peroxide. The first starts lay within about 3.5 Å of the chosen O, and were followed wherever they relaxed to. The charge −1, which has one hole within 4.2 Å of the added O, was searched from their forms. A single hole counts as trapped if two atoms have at least 0.45 of its spin in r²SCAN, by Hirshfeld's moments. r²SCAN tends to spread a hole, and to distort the film too little about it. It may find none where a hybrid would, and the hybrids' single points may bind one too weakly. That, or a missed form, would make the correlation energy U too low. So a hole was also relaxed in HSE06 directly, with the metals pushed back from one O near the defect, and the spin set there. It began from r²SCAN's lowest minimum, or from the form with no hole, and r²SCAN's starts may include its result. In \"HSE06, relaxed\", levels and comparisons between sites take the lower of the two forms, unless that hole went over 4.2 Å away. Where it's over 0.1 eV the lower, those comparisons leave out the other methods' values that involve this charge, as a film's means always do. They leave out those values in every method where HSE06's hole didn't stay at the defect, and r²SCAN's lies over 0.2 eV above one that spread or went elsewhere. A hop moves the defect by over 1.5 Å, or changes which anions are bonded to each other. It keeps its charge all the way, and in r²SCAN has a barrier back of at least 0.15 eV. Ways on which the charge leaves for a band weren't aimed at, and don't count. An oxide ion often moves by pushing on the next, so any O within 3 Å of it may make that move. But where the spare's own place moves no more than 1.5 Å, it's called a rearrangement, and isn't ranked among the ion's hops. A peroxide's paths were searched without spin, so a lower one on which its two holes part would be missed. A hop's barrier is r²SCAN's highest saddle over the start, with no zero-point energy or correction for images. Where it has several, those within 0.1 eV of that one were tested too, and some lower ones, as where its prefactor is large. So was every saddle at which a peroxide's bond is over 1.6 Å long, or shared with a third O, as the hybrids raise those. Its rate adds the waiting time over any of them that lengthens the wait by a quarter or more in some method. An untested one may still be the slowest. A rate is along that one way, and counts no time in any minimum but the start. A hop's end may fall further. A single hop may be undone, so these aren't the activation energies of diffusion. Climbing-image nudged elastic bands (NEBs) ran towards the likeliest neighbouring minima. A saddle was sought at each hump, and any that converged was relaxed down both sides, until saddles, or NEBs with no hump, joined the two ends, or a few rounds had run. The lowest hops found are given, with each sort of end in turn. Rates are from harmonic transition-state theory with quantum modes and no thermal expansion, times Skodje and Truhlar's tunnelling factor for a parabolic barrier. A prefactor is one saddle's rate divided by exp(−barrier/kT), so it includes the zero-point energy, which the barrier leaves out. Every method's rate has r²SCAN's prefactor, in which any other mode within 15 cm⁻¹ of zero counts as 15. The modes are the whole cell's, at the lower cutoff. Structures and charges are r²SCAN's. A way that was still unjoined after a few rounds of NEBs was dropped, unless those put it under every joined hop, in which case more were run. In, Ga and Zn count as bonded to O, F or N within 2.65, 2.35 and 2.5 Å, and to Cl within 0.35 more. Two anions are bonded within 2.1 Å, or 2.3 with Cl. A metal's count of O leaves out an added O₂. Its bond to O is broken or made if it passes that length by 0.15 Å on both sides.", "film's_making": "The film is modelled by 8 cubic, periodic and stoichiometric cells of 180 atoms, with no surface and no hydrogen of their own. A learned potential cooled each from a melt, at 10 K/ps from 1,900 to 700 K, at no pressure. r²SCAN relaxed the cells to zero pressure, though a cube keeps a shear stress of about 1 GPa, and aged them: it put a vacancy (neutral, and +2) or a proton at each O, or a hydride beside each metal atom, relaxed, undid that and relaxed again, and kept any form that was over 0.04 eV lower with no O–O or metal–metal bond. A wider search can still find lower ones. A sputtered or ALD film isn't made so, and its structure may differ.", "known_errors": "At 14 sites of seven such defects in two compositions, r²SCAN's search was repeated with about twice the starts and paths. Two, of F and Cl in an O's place, found lower starts and hadn't ended. Of the others' 14 lowest barriers, eight stayed within 0.05 eV, and six fell, by 3 to 23%, so a lower hop is often missed. Converged again in cells four times as large, in r²SCAN at the lower cutoff, 13 barriers moved by 0.06 eV (root mean square; 4% of their mean), and one of them by about 20%. Another, which moves 26 atoms, didn't converge there. At the same structures, 94 r²SCAN barriers, none of them O₂'s, differed in VASP by 0.05 eV (root mean square; 4% of their mean), and the oxide ion's by 9%. Against the RPA at the same structures, 131 barriers of F, Cl, N₂ and the oxide ion differed by 8% in r²SCAN, 4% in HSE06, 5% in DD-PBE0 and 14% in HISS (root mean squares, over their mean of 1.3 eV). But 31 of a peroxide were on average 5% under the RPA's in r²SCAN, and 28% over it in HSE06, 33% in DD-PBE0 and 55% in HISS. These defects' prefactors weren't tested, and nor was the harmonic approximation.", "lab_check": "We know of no measured barrier or rate that is surely this defect's, so these values are unchecked.", "cell": {"atoms": "In12 Ga60 O108", "side_Å": 13.06, "film's_density_g/cm³": 5.5}, "site": "cell 3, site 161, an O that was chosen at random, apart from its cell's others", "charges": [{"charge": "−2", "start": {"it_is": "an oxide ion", "its_anions": [{"atom": "O", "its_metals_(and_how_many_O_each_has)": "Ga at 1.89 Å (5 O), Ga at 1.94 Å (5 O), Ga at 1.97 Å (5 O)", "Bader_charge_e": -1.33}]}, "other_charges'_lowest_forms,_with_electrons_at_the_conduction_edge": {"0": {"away_Å": 1.0, "over_this_start,_with_that_move_but_no_barrier_eV": {"r²SCAN": 1.99, "HSE06": 2.42, "DD-PBE0": 3.43, "HISS": 3.27, "HSE06, relaxed": 2.48}}, "−1": {"away_Å": 0.2, "over_this_start,_with_that_move_but_no_barrier_eV": {"r²SCAN": 1.21, "HSE06": 1.56, "DD-PBE0": 2.05, "HISS": 1.96, "HSE06, relaxed": 1.59}}}, "search": "22 relaxations at neighbouring places, 24 NEBs and 17 saddles, some of which may be the same", "hops": [{"hop": "the spare oxide ion moves on", "the_spare's_place_moves,_whichever_O_takes_it,_by_Å": 5.58, "saddles_on_the_way": 3, "film's_change": {"furthest_move": "O by 1.73 Å", "move_over_0.5_Å": "7 O and 2 Ga", "bonds_broken": "6 Ga–O", "bonds_made": "1 In–O and 5 Ga–O"}, "saddle": {"its_unstable_mode_moves_most": "O", "moving_O's_metals": "Ga at 1.83 Å (4 O), Ga at 1.97 Å (5 O)", "atoms_within_3.5_Å_of_the_moving_O_xyz": "O 0.00 0.00 0.00; Ga -1.50 0.64 0.84; Ga 1.91 0.12 0.47; O 1.31 -0.42 2.26; Ga -1.15 1.38 -2.03; Ga 0.27 -1.94 1.89; O -2.21 1.75 -0.51; O 2.64 -0.91 -0.95; O -2.87 -0.69 0.84; O 2.44 1.87 0.10; O -1.28 1.04 2.61; O 0.50 2.24 -2.21; O -1.80 -0.28 -2.66; O -0.82 -3.05 0.88; O 0.28 -2.72 -1.88; Ga -1.34 -2.10 -2.42; O 1.68 -2.88 1.03", "imaginary_wavenumber_cm⁻¹": 112}, "end": {"it_is": "an oxide ion", "its_anions": [{"atom": "O", "its_metals_(and_how_many_O_each_has)": "Ga at 1.83 Å (4 O), Ga at 1.89 Å (5 O), Ga at 1.99 Å (5 O)", "Bader_charge_e": -1.31}]}, "end_over_the_start_eV": {"r²SCAN": 0.62, "HSE06": 0.76, "DD-PBE0": 0.84, "HISS": 0.98, "HSE06, relaxed": 0.71}, "barrier_eV": {"r²SCAN": 0.89, "HSE06": 1.06, "DD-PBE0": 1.16, "HISS": 1.32, "HSE06, relaxed": 1.06}, "barrier's_range_across_methods": {"eV": 0.43, "percent_of_their_mean": 39}, "zero-point_change_eV": -0.09, "other_saddles_that_slow_it": [{"over_r²SCAN's_highest_eV": {"r²SCAN": -0.23, "HSE06": -0.33, "DD-PBE0": -0.38, "HISS": -0.48}, "imaginary_wavenumber_cm⁻¹": 76, "zero-point_change_eV": -0.05, "prefactor_THz": {"100 °C": 31.0, "250 °C": 27.0, "400 °C": 25.0}}], "rates": {"100 °C": {"prefactor_THz": 720.0, "log10_of_the_rate_per_second": {"r²SCAN": 2.8, "HSE06": 0.5, "DD-PBE0": -0.8, "HISS": -3.0, "HSE06, relaxed": 0.5}, "range_in_decades": 5.8}, "250 °C": {"prefactor_THz": 520.0, "log10_of_the_rate_per_second": {"r²SCAN": 6.1, "HSE06": 4.5, "DD-PBE0": 3.6, "HISS": 2.0, "HSE06, relaxed": 4.5}, "range_in_decades": 4.1}, "400 °C": {"prefactor_THz": 460.0, "log10_of_the_rate_per_second": {"r²SCAN": 7.8, "HSE06": 6.7, "DD-PBE0": 6.0, "HISS": 4.8, "HSE06, relaxed": 6.7}, "range_in_decades": 3.1}}, "notes": ["Its rates count the other saddle given too, while the barrier and the prefactor beside them are those of r²SCAN's highest alone. A height over it is from single points at both saddles, as the search left them, with spin tested only at a narrow gap. Relaxed HSE06 takes HSE06's."]}, {"hop": "the spare oxide ion moves on", "the_spare's_place_moves,_whichever_O_takes_it,_by_Å": 1.61, "saddles_on_the_way": 1, "film's_change": {"furthest_move": "O by 1.65 Å", "move_over_0.5_Å": "13 O, 6 Ga and 1 In", "bonds_broken": "2 In–O and 10 Ga–O", "bonds_made": "3 In–O and 7 Ga–O"}, "saddle": {"its_unstable_mode_moves_most": "Ga", "moving_O's_metals": "Ga at 1.82 Å (4 O), In at 2.05 Å (6 O), Ga at 2.26 Å (5 O)", "atoms_within_3.5_Å_of_the_moving_O_xyz": "O 0.00 0.00 0.00; Ga -0.10 1.05 -1.48; In 0.17 0.74 1.91; Ga -0.92 -2.00 0.51; O -2.47 -1.07 0.23; O 0.52 -2.67 -0.50; O 1.37 -1.17 2.21; O -1.95 1.17 -1.75; O 1.24 0.31 -2.63; O -1.53 -0.31 2.61; O 2.95 -0.89 -0.16; O 2.53 1.37 1.59; O -2.42 1.79 1.34; O 0.44 2.85 -1.64; O -0.05 2.79 1.82; Ga 2.90 -0.11 -1.77; Ga 2.32 -2.54 0.10; O -1.47 -1.80 -2.58", "imaginary_wavenumber_cm⁻¹": 60}, "end": {"it_is": "an oxide ion", "its_anions": [{"atom": "O", "its_metals_(and_how_many_O_each_has)": "Ga at 1.89 Å (5 O), Ga at 1.99 Å (5 O), Ga at 2.00 Å (5 O)", "Bader_charge_e": -1.32}]}, "end_over_the_start_eV": {"r²SCAN": 0.42, "HSE06": 0.46, "DD-PBE0": 0.49, "HISS": 0.56, "HSE06, relaxed": 0.46}, "barrier_eV": {"r²SCAN": 0.93, "HSE06": 0.94, "DD-PBE0": 0.95, "HISS": 0.97, "HSE06, relaxed": 0.94}, "barrier's_range_across_methods": {"eV": 0.04, "percent_of_their_mean": 4}, "zero-point_change_eV": -0.01, "rates": {"100 °C": {"prefactor_THz": 23.0, "log10_of_the_rate_per_second": {"r²SCAN": 0.8, "HSE06": 0.6, "DD-PBE0": 0.5, "HISS": 0.2, "HSE06, relaxed": 0.6}, "range_in_decades": 0.5}, "250 °C": {"prefactor_THz": 24.0, "log10_of_the_rate_per_second": {"r²SCAN": 4.4, "HSE06": 4.3, "DD-PBE0": 4.2, "HISS": 4.0, "HSE06, relaxed": 4.3}, "range_in_decades": 0.4}, "400 °C": {"prefactor_THz": 25.0, "log10_of_the_rate_per_second": {"r²SCAN": 6.4, "HSE06": 6.3, "DD-PBE0": 6.3, "HISS": 6.1, "HSE06, relaxed": 6.3}, "range_in_decades": 0.3}}, "notes": ["Much of the cell rearranges on the way, so its barrier and prefactor may depend strongly on the cell's size."]}], "barriers_of_the_other_hops_that_were_found,_in_r²SCAN_at_the_lower_cutoff_eV": [1.25, 1.4, 1.43, 1.48, 1.65], "notes": ["r²SCAN's search also met a minimum 0.10 eV under the start, with the defect 4.1 Å away and 14 of the atoms moved by over 0.5 Å. That may be a gain of the film's own."]}, {"charge": "0", "start": {"it_is": "a peroxide ion", "bonds": ["O–O at 1.495 Å"], "its_anions": [{"atom": "O", "its_metals_(and_how_many_O_each_has)": "Ga at 1.91 Å (4 O), Ga at 2.04 Å (5 O)", "Bader_charge_e": -0.76}, {"atom": "O", "its_metals_(and_how_many_O_each_has)": "Ga at 2.08 Å (5 O), Ga at 2.21 Å (5 O)", "Bader_charge_e": -0.68}]}, "other_charges'_lowest_forms,_with_electrons_at_the_conduction_edge": {"−1": {"away_Å": 0.9, "over_this_start,_with_that_move_but_no_barrier_eV": {"r²SCAN": -0.78, "HSE06": -0.86, "DD-PBE0": -1.38, "HISS": -1.31, "HSE06, relaxed": -0.89}}, "−2": {"away_Å": 1.0, "over_this_start,_with_that_move_but_no_barrier_eV": {"r²SCAN": -1.99, "HSE06": -2.42, "DD-PBE0": -3.43, "HISS": -3.27, "HSE06, relaxed": -2.48}}}, "search": "36 relaxations at neighbouring places, 16 NEBs and 17 saddles, some of which may be the same", "hops": [{"hop": "the O–O bond passes to another pair of O", "saddles_on_the_way": 1, "film's_change": {"furthest_move": "O by 1.36 Å", "move_over_0.5_Å": "1 O and 1 Ga", "bonds_broken": "2 Ga–O", "bonds_made": "1 Ga–O"}, "saddle": {"its_unstable_mode_moves_most": "O", "bonds": ["O–O at 1.884 Å", "O–O at 1.989 Å"], "its_anions": [{"atom": "O", "its_metals_(and_how_many_O_each_has)": "Ga at 1.85 Å (4 O), Ga at 1.89 Å (5 O)", "Bader_charge_e": -1.01}, {"atom": "O", "its_metals_(and_how_many_O_each_has)": "Ga at 1.86 Å (4 O), Ga at 1.91 Å (5 O)", "Bader_charge_e": -1.1}, {"atom": "O", "its_metals_(and_how_many_O_each_has)": "Ga at 2.09 Å (5 O), Ga at 2.10 Å (5 O)", "Bader_charge_e": -0.68}], "moving_O's_metals": "Ga at 2.09 Å (5 O), Ga at 2.10 Å (5 O)", "atoms_within_3.5_Å_of_the_moving_O_xyz": "O 0.00 0.00 0.00; O 0.39 1.50 -1.06; O -0.98 -1.54 0.78; Ga 1.78 -0.48 0.98; Ga -1.35 0.84 -1.38; Ga -2.04 -0.16 1.42; O -2.57 1.01 0.07; O 2.49 1.24 0.76; O 2.41 -1.64 -0.35; Ga 2.24 1.66 -1.00; O 1.01 -0.99 2.62; O -1.96 -0.76 -2.12; O 0.86 -1.27 -2.90; Ga -1.42 -2.49 -1.68; Ga -0.27 -2.49 2.28", "imaginary_wavenumber_cm⁻¹": 289}, "end": {"it_is": "a peroxide ion", "bonds": ["O–O at 1.493 Å"], "its_anions": [{"atom": "O", "its_metals_(and_how_many_O_each_has)": "Ga at 1.86 Å (4 O)", "Bader_charge_e": -0.74}, {"atom": "O", "its_metals_(and_how_many_O_each_has)": "Ga at 1.85 Å (4 O)", "Bader_charge_e": -0.68}]}, "end_over_the_start_eV": {"r²SCAN": 0.42, "HSE06": 0.38, "DD-PBE0": 0.37, "HISS": 0.34, "HSE06, relaxed": 0.37}, "barrier_eV": {"r²SCAN": 0.86, "HSE06": 1.25, "DD-PBE0": 1.37, "HISS": 1.63, "HSE06, relaxed": 1.25}, "barrier's_range_across_methods": {"eV": 0.77, "percent_of_their_mean": 61}, "zero-point_change_eV": -0.06, "rates": {"100 °C": {"prefactor_THz": 35.0, "log10_of_the_rate_per_second": {"r²SCAN": 1.9, "HSE06": -3.3, "DD-PBE0": -5.0, "HISS": -8.5, "HSE06, relaxed": -3.3}, "range_in_decades": 10.4}, "250 °C": {"prefactor_THz": 25.0, "log10_of_the_rate_per_second": {"r²SCAN": 5.1, "HSE06": 1.4, "DD-PBE0": 0.2, "HISS": -2.3, "HSE06, relaxed": 1.4}, "range_in_decades": 7.4}, "400 °C": {"prefactor_THz": 22.0, "log10_of_the_rate_per_second": {"r²SCAN": 6.9, "HSE06": 4.0, "DD-PBE0": 3.1, "HISS": 1.1, "HSE06, relaxed": 4.0}, "range_in_decades": 5.8}}}], "barriers_of_the_other_hops_that_were_found,_in_r²SCAN_at_the_lower_cutoff_eV": [1.43, 1.49, 1.78, 2.28], "notes": ["In r²SCAN, HSE06, DD-PBE0, HISS and relaxed HSE06, another charge's lowest form lies under the top of every hop that was found, so it may sooner change its charge in a film that has free electrons. Doing so in place may take more."]}], "note_on_the_runs": "A run of rough relaxations has up to four, with the time of all and the steps of the longest.", "run_times": ["rough r²SCAN relaxations of a search, in our DFT code, 15 runs (181 atoms): 305 to 1,567 s each on 4 vCPUs (AMD EPYC, AMD EPYC 9755, Intel Xeon).", "rough r²SCAN bands, with their saddles and descents, in our DFT code, 40 runs (181 atoms): 247 to 3,721 s each on 4 vCPUs (AMD EPYC, AMD EPYC 9755, Intel Xeon).", "r²SCAN saddle search and single point, in our DFT code, 3 runs (181 atoms): 292 to 520 s each on 8 vCPUs (AMD EPYC 9755, Intel Xeon 6975P-C).", "single points in HSE06, DD-PBE0, HISS, with the search for lower states, in our DFT code, 4 runs (181 atoms): 43 to 61 s each on one H100.", "HSE06 saddle search and single point, in our DFT code, 3 runs (181 atoms): 31 to 32 s each on one H100.", "r²SCAN relaxation and single point, in our DFT code, 3 runs (181 atoms): 230 to 331 s each on 8 vCPUs (AMD EPYC 9755).", "HSE06 relaxation and single point, in our DFT code, 3 runs (181 atoms): 22 to 24 s each on one H100.", "the whole cell's rough r²SCAN force constants, by finite differences, in our DFT code, 6 runs (181 atoms): 182 to 229 s each on one H100.", "single points in HSE06, DD-PBE0, HISS, with the search for lower states, in our DFT code, 2 runs (181 atoms): 880 to 895 s each on 16 vCPUs (AMD EPYC).", "single points in r²SCAN, HSE06, DD-PBE0, HISS, with the search for lower states, in our DFT code, 2 runs (181 atoms): 41 s each on one H100."]}